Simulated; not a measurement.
{"property": "binding of a point defect to a dislocation", "host": "Al", "host_structure": "fcc", "dislocation": "1/2⟨110⟩ edge dislocation", "burgers_vector": "1/2⟨110⟩, 2.84 Å long", "line": "⟨112⟩", "glide_plane": "{111}", "defect": "Ti in place of Al", "series": ["Substitutes for Al, and its vacancy, at the 1/2⟨110⟩ edge dislocation in Al, by defect", "Ti in place of Al at the dislocations of Al, by dislocation", "Substitutional Ti at the 1/2⟨110⟩ edge dislocation in fcc elements, by host"], "definition": "The defect's energy in the perfect crystal less that at its best place found at the core, each over the same cell without it, so that a positive value means attraction. The defect is defined by the atoms added and removed, and may take any shape.", "cell": "A periodic cell of 744 atoms, 9.8 Å long along the line, has two straight dislocations of opposite sign. Each lies 25 Å from the nearest other, and the cell was strained to cancel its mean normal stresses across the line, which leaves shear stresses of up to 0.4 GPa. Like dislocations repeat every 44 Å on a glide plane, which makes a split or spread core narrower than a lone one. One dislocation takes the defect.", "method": "Plane-wave PAW DFT in our DFT code, at 0 K, with no vibrations or spin–orbit coupling. Every run has a cutoff of 330 eV (the middle of its fade, and below the program's default for many elements) and Gaussian smearing of 0.25 eV. PBEsol relaxed the structures, at its own lattice. The values in r²SCAN and RPBE are single points on those, scaled to each one's own volume. Each supercell's energy follows our DFT code's search for lower electronic states, magnetic ones included. The reference is a perfect supercell of 288 atoms with the same length along the line. Forces are under 0.02 eV/Å, with the atoms over 11 Å across the line from the defect held, on a 1×1×2 k-mesh that is shifted by a quarter step. Half-shifted meshes of 2×2×7 and 3×3×7 in the two cells, run from the same moments with no new search, change PBEsol's binding by -0.03 eV, which is added to each method's value. They also decide between places within 0.08 eV.", "search": "At the core the learned potential PET-MAD made 45 relaxations, from unlike sites and from random leaps. DFT relaxed 6 structures: the lowest of those and some sites picked for their strain or bonding. The perfect crystal was searched likewise, with 1 in DFT.", "known_errors": "This kind of calculation narrowly missed its check against measurements. r²SCAN gave 9 of 13 bindings within a factor of 1.5 (median error 18%), while H in Al, N in Fe, O in Ta and Ag in Al were 36 to 70% too weak. Differences between like cases had 13 of 16 signs right, but a median error of 53%, where 50% was allowed. That covers only the hosts Al, Fe, Ni, Cu, Ag, Ta and W. In a test with embedded-atom potentials, this cell bound a vacancy 16% more strongly in Al and 26% more strongly in Cu than a cell over twice as wide. In 5 DFT repeats, a line at least half as long again changed the binding by 0.015 eV (3%) on average. In 11 random cases, a search twice as wide and from another seed changed none by over 0.03 eV (3%). On nine bindings in Al, Cu, Mo and W, eight of them in smaller cells, r²SCAN in VASP differed by 0.012 eV (2%) on average, and by at most 0.035 eV (9%). On 27 in Al, Nb and Ta it differed by 0.029 eV (4%) on average, and most for Fe, whose moments differed too: by 0.12 eV (14%) in Ta, and by 0.23 eV in Nb, where our DFT code found no binding. In 58 tests of r²SCAN, PBEsol and RPBE on small cells, these settings gave forces within 0.5% of those at 600 eV with the default cores.", "doubts": ["Some of these results are doubtful; see the notes after them."], "binding_energy_eV": {"PBEsol": -0.01, "r²SCAN": 0.0, "RPBE": -0.02}, "agreement": "At least one is within 0.03 eV of zero, so the sign is unsure. They span 0.02 eV, or 200% of their mean size.", "by_place": {"about": "PBEsol's binding at each unlike place that it relaxed, on the relaxations' mesh, plus the finer meshes' change of the best place's binding. So the other rows can be 0.1 eV off.", "columns": ["x from the core's middle (Å)", "y", "the clean site's volume (% over the crystal's)", "nearest atoms", "binding (eV)"], "rows": [[-0.8, -0.9, -1.4, "12 Al at 2.68–2.95 Å", -0.01], [3.4, -12.7, 0.0, "12 Al at 2.80–2.81 Å", 0.01, "between the dislocations"], [-2.1, -0.9, -1.7, "12 Al at 2.68–3.04 Å", -0.04], [3.3, -3.4, -2.4, "12 Al at 2.71–2.84 Å", -0.05], [4.5, -0.9, -1.9, "12 Al at 2.67–3.24 Å", -0.07], [-2.5, 1.3, 8.0, "13 Al at 2.72–3.33 Å", -0.1]]}, "structures_in_PBEsol": {"about": "Of the main states. Atoms are given in Å from the guest, with z along the line, and at the core y normal to {111}. The crystal's nearest neighbours are 2.84 Å apart. A Löwdin charge depends on its basis, and suits only a comparison of the two places.", "clean_core": {"atoms_unlike_the_crystal's_by_common_neighbour_analysis_in_4.92_ang_of_line": {"hcp": 7, "other": 8}}, "at_the_core": {"ang_from_the_core's_middle": 1.2, "side": "the extra half-plane's (compressed)", "clean_site's_Voronoi_volume_percent_over_the_crystal's": -1.4, "nearest_atoms": "12 Al at 2.68–2.95 Å", "ang_off_its_site": 0.08, "host_atoms_that_moved_over_0.3_bonds": 0, "Lowdin_charge_e": 0.47, "moment_added_to_the_cell_muB": 0.0, "atoms": ["Ti 0.00 0.00 0.00", "Al -2.67 -0.09 0.09", "Al 2.68 -0.10 0.05", "Al -0.07 2.30 1.47", "Al -1.33 -0.10 -2.41", "Al 1.34 -0.10 -2.43", "Al 1.35 -0.04 2.44", "Al -1.34 -0.04 2.46", "Al -1.36 -2.40 -0.68", "Al 1.34 -2.41 -0.68", "Al 1.42 2.27 -1.02", "Al -1.56 2.27 -1.03", "Al -0.01 -2.39 1.74", "Al -0.01 -2.49 -3.19", "Al 3.08 2.29 1.39", "Al 2.73 -2.49 1.80", "Al -2.75 -2.45 1.82", "Al -0.10 2.30 -3.55", "Al -3.30 2.33 1.30"]}, "in_the_perfect_crystal": {"nearest_atoms": "12 Al at 2.81–2.82 Å", "ang_off_its_site": 0.0, "host_atoms_that_moved_over_0.3_bonds": 0, "Lowdin_charge_e": 0.49, "moment_added_to_the_cell_muB": 0.0, "atoms": ["Ti 0.00 0.00 0.00", "Al 0.00 2.30 -1.61", "Al 0.00 -2.30 1.61", "Al -1.40 -2.29 -0.82", "Al 1.40 2.29 0.82", "Al -1.41 0.00 -2.43", "Al 1.41 0.00 2.43", "Al -2.81 0.00 0.00", "Al 2.81 0.00 0.00", "Al 1.40 -2.29 -0.82", "Al -1.40 2.30 0.82", "Al 1.41 0.00 -2.44", "Al -1.41 0.00 2.44", "Al -2.86 2.33 -1.65", "Al 2.86 -2.33 1.65", "Al 2.86 2.34 -1.64", "Al -2.86 -2.34 1.64", "Al 0.00 -2.33 -3.32", "Al 0.00 2.33 3.32"]}}, "notes_on_the_results": {"doubts": ["The defect is hardly bound or is repelled, so the value is only that of the best place tried, 1 Å from the core's middle, and would tend to zero farther out."]}, "run_times": ["PBEsol relaxation of the host alone in the dipole's cell, with a search for lower electronic states, in our DFT code (744 atoms): 41 s on one H100.", "a search of a defect's sites and shapes, with the learned potential PET-MAD, 2 runs (288 to 744 atoms): 100 to 121 s each on 16 vCPUs (Intel Xeon).", "PBEsol relaxation of the defect in the dipole's cell, with a search for lower electronic states, in our DFT code, 4 runs (744 atoms): 47 to 53 s each on one H200.", "PBEsol relaxation of the defect in the dipole's cell, with a search for lower electronic states, in our DFT code, 2 runs (744 atoms): 54 to 55 s each on one H100.", "PBEsol single point of the host alone in the dipole's cell, on a finer mesh, in our DFT code (744 atoms): 31 s on one H100.", "PBEsol single point of the defect in the dipole's cell, on a finer mesh, in our DFT code, 2 runs (744 atoms): 34 to 35 s each on one H200.", "PBEsol single point of the defect in the dipole's cell, on a finer mesh, in our DFT code (744 atoms): 38 s on one H100.", "r²SCAN single point of the defect in the dipole's cell, with a search for lower electronic states, in our DFT code (744 atoms): 70 s on one H100.", "r²SCAN single point of the host alone in the dipole's cell, with a search for lower electronic states, in our DFT code (744 atoms): 47 s on one H100.", "RPBE single point of the defect in the dipole's cell, with a search for lower electronic states, in our DFT code (744 atoms): 41 s on one H200.", "RPBE single point of the host alone in the dipole's cell, with a search for lower electronic states, in our DFT code (744 atoms): 30 s on one H200.", "PBEsol relaxation of the host alone in the perfect supercell, with a search for lower electronic states, in our DFT code (288 atoms): 209 s on 8 vCPUs (AMD EPYC).", "PBEsol relaxation of the defect in the perfect supercell, with a search for lower electronic states, in our DFT code (288 atoms): 422 s on 8 vCPUs (Intel Xeon).", "PBEsol single point of the host alone in the perfect supercell, on a finer mesh, in our DFT code (288 atoms): 161 s on 32 vCPUs (AMD EPYC).", "PBEsol single point of the defect in the perfect supercell, on a finer mesh, in our DFT code (288 atoms): 212 s on 32 vCPUs (AMD EPYC).", "r²SCAN single point of the defect in the perfect supercell, with a search for lower electronic states, in our DFT code (288 atoms): 942 s on 8 vCPUs (Intel Xeon).", "r²SCAN single point of the host alone in the perfect supercell, with a search for lower electronic states, in our DFT code (288 atoms): 309 s on 8 vCPUs (AMD EPYC).", "RPBE single point of the defect in the perfect supercell, with a search for lower electronic states, in our DFT code (288 atoms): 439 s on 8 vCPUs (Intel Xeon).", "RPBE single point of the host alone in the perfect supercell, with a search for lower electronic states, in our DFT code (288 atoms): 231 s on 8 vCPUs (AMD EPYC)."]}